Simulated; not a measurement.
{"property": "nucleation of a metal on a surface: a small cluster", "metal": "Ru", "atoms": 3, "substrate": "β-Si₃N₄(0001) with 6.0 Si–H and 6.0 NH per nm²", "series": ["Ru clusters on β-Si₃N₄(0001) with 6.0 Si–H and 6.0 NH per nm², by the number of atoms", "Clusters of 3 atoms on β-Si₃N₄(0001) with 6.0 Si–H and 6.0 NH per nm², by the metal", "Clusters of 3 Ru atoms, by the substrate"], "slab": "The slab was cut from the bulk crystal, with five atomic planes. Its lowest layers are held at the bulk's places, and their cut bonds are capped with H. Its top was annealed with the learned potential PET-MAD-S 1.6, and r²SCAN+rVV10 then chose among several forms. Its cell has 141 atoms. The crystal's own narrow channels run straight through the slab, to its held back.", "method": "Plane-wave PAW DFT, with a dipole correction, a 2×2 k-mesh and 0.03 eV of Gaussian smearing, from which the energies are extrapolated to none. r²SCAN+rVV10 (cutoff 510 eV) chose the structures. PBEsol (510 eV) and rev-vdW-DF2 (510 eV) relaxed those again wherever they give a value, with no wider search. All are on r²SCAN+rVV10's lattice. In the DFT code each final energy had a search for lower electronic states with collinear spins, which doesn't try every magnetic order. There is no spin–orbit, zero-point or thermal term, and no vibrations were calculated. The free atom is in each method's lowest state, which needn't be the real atom's.", "search": "The learned potentials PET-MAD-S v1.6.0 and PET-OMat-S v1.0.0 (with D3) and a third one relaxed 530 random, grown and altered starts, and any that split or came within 4.3 Å of its periodic image was dropped. r²SCAN+rVV10 at 450 eV on a 1×1 k-mesh shifted off Γ began to relax 9 of their low structures, and went on with 3, of which 1 had the full settings. A potential also chose some of the relaxations' steps, but every structure here ends on DFT's own forces (at most 0.06 eV/Å, or 0.08 in the other relaxed methods).", "definitions": "On the learned potentials most of this metal's clusters break bonds of this surface, so flat and heaped ones aren't compared. The energies are of the lowest structure that was met by relaxing clusters onto the surface, and include any reaction, so the binding against free atoms is only a lower bound. A positive binding is a gain.", "known_errors": "This method missed our own marks against measurements. In r²SCAN+rVV10, dimers' binding on metals had a median error of 47% (0.09 eV; always guessing the measured median gives 34%), too strong in 6 of 14, with the right sign in 10 of 11 changes over 0.1 eV. Lone atoms' binding, nearly all on metals, had a median error of 26% (0.53 eV; always guessing the measured median gives 15%), too strong in 21 of 26, with the right sign in 48 of 62 changes over 0.1 eV. Whether the flat cluster of six is the lower gave the observed wetting in 50 of 59 pairs, and wrongly said 'wets' in 9 and 'does not wet' in 0, while guessing that metals alone are wetted gets 50. No nitride, silica or passivated face was among these. A search of twice the effort from another seed, on 5 random pairs of this sort, ended over 0.1 eV lower for 3 of 10 structures and as much higher for 1 (by at most 0.6 eV, or 4% of that one's binding against free atoms).", "doubts": ["Some of these results are doubtful; see the notes after them."], "energies_eV": {"energy per atom over the bulk metal": {"r²SCAN+rVV10": 2.68, "PBEsol": 2.77, "rev-vdW-DF2": 2.81}, "binding per atom, against free atoms": {"r²SCAN+rVV10": 3.99, "PBEsol": 5.0, "rev-vdW-DF2": 4.35}}, "structures_in_r²SCAN+rVV10": {"surface_cell_ang": [[13.16, 0.0], [-6.58, 11.4]], "lowest": {"shape": "planar", "distances_between_neighbours_ang": [2.43, 2.51, 2.53], "each_atom's_nearest_in_the_slab_ang": ["H 1.68, N 2.22, Si 2.34", "H 1.65, N 2.23, Si 2.34", "H 1.68, N 2.22, Si 2.41"], "heights_over_the_clean_slab's_highest_atom_but_H_ang": [1.43, 1.43, 1.44], "slab_bonds_parted": {"H–Si": 3}, "largest_move_of_a_slab_atom_but_H_ang": 0.19, "bader_charge_e": 0.51, "atoms'_Hirshfeld_moments_muB": [1.8, 1.7, 2.0], "moment_of_the_cell_muB": 6.0, "highest_filled_and_lowest_empty_level_on_the_mesh_from_the_vacuum_eV": [-4.6, -4.12], "binding_within_the_cluster_lifted_off_and_frozen_eV": 6.3, "binding_of_that_frozen_cluster_to_the_slab_eV": 5.68, "distance_to_its_periodic_image_ang": 10.8, "atoms_from_its_middle_ang": ["Ru -0.46 -1.35 -0.01", "Ru -0.94 1.13 0.00", "Ru 1.40 0.22 0.01"], "nearest_slab_atoms_ang": ["H -1.65 0.20 1.16", "H 0.72 -1.42 1.19", "H 0.86 1.45 1.02", "N 2.30 -1.02 -1.59", "N -2.01 -1.47 -1.59", "N -0.24 2.52 -1.60", "Si -2.53 0.26 -1.47", "Si 1.07 -2.34 -1.48", "Si 1.50 2.10 -1.49", "H 3.16 -1.27 -1.12", "H -2.67 -2.09 -1.12", "H -0.44 3.41 -1.14", "N -2.12 0.98 -3.05", "N 0.24 -2.34 -3.05", "N 1.92 1.36 -3.05", "Si -1.20 2.42 -3.05", "Si -1.48 -2.25 -3.05", "Si 2.71 -0.16 -3.05"]}}, "lone_adatom": {"in_r²SCAN+rVV10": {"each_atom's_nearest_in_the_slab_ang": ["H 1.62, Si 2.24, N 2.27"], "heights_over_the_clean_slab's_highest_atom_but_H_ang": [1.46], "slab_bonds_parted": {"H–Si": 1}, "largest_move_of_a_slab_atom_but_H_ang": 0.11, "bader_charge_e": -0.25, "atoms'_Hirshfeld_moments_muB": [1.9], "moment_of_the_cell_muB": 2.0, "highest_filled_and_lowest_empty_level_on_the_mesh_from_the_vacuum_eV": [-4.48, -2.84]}}, "free_atom's_unpaired_electrons": {"r²SCAN+rVV10": 4.0, "PBEsol": 4.0, "rev-vdW-DF2": 4.0, "HSE06+D3(BJ)": 4.0}, "bulk_metal_cohesive_energy_eV": {"r²SCAN+rVV10": 6.67, "PBEsol": 7.77, "rev-vdW-DF2": 7.16}, "clean_slab_in_r²SCAN+rVV10": {"band_edges_from_the_vacuum_on_a_3x3_mesh_through_Gamma_eV": [-5.17, -0.59]}, "other_runs": "Those of the lone adatom, the clean slab and the other references are in this pair's record of two atoms, and each smaller cluster's in its own.", "notes_on_the_results": {"doubts": ["Where a surface reacts, a wider search often finds a lower lone adatom, and this one has had none. So no binding of a lone adatom, or against one, is given.", "On the learned potentials, bonds of the slab parted under 100% of the clusters of four that were let down on it. Such structures are many, so a lower one may well have been missed, for the lone adatom too."]}, "run_times": ["relaxations with a learned potential, and not DFT, 2 runs (144 atoms): 16 to 25 s each on one shared H100.", "search for a cluster's structures on the learned potential PET-MAD-S v1.6.0 (144 atoms): 2,846 s on 8 vCPUs (AMD EPYC).", "search for a cluster's structures on the learned potential PET-OMat-S v1.0.0 (144 atoms): 1,662 s on 8 vCPUs (Intel Xeon).", "r²SCAN+rVV10 points of a first look at a cluster, in the DFT code, 5 runs (144 atoms): 417 to 712 s each on 8 vCPUs (AMD EPYC 9755).", "r²SCAN+rVV10 points of a first look at a cluster (first steps chosen on PET-MAD-S v1.6.0, corrected to them), in the DFT code, 3 runs (144 atoms): 554 to 797 s each on 8 vCPUs (AMD EPYC 9755, Intel Xeon).", "r²SCAN+rVV10 points of a first look at a cluster (first steps chosen on PET-OMat-S v1.0.0, corrected to them), in the DFT code (144 atoms): 545 s on 8 vCPUs (AMD EPYC 9755).", "r²SCAN+rVV10 points that relax a cluster (first steps chosen on PET-OMat-S v1.0.0, corrected to them), in the DFT code (144 atoms): 549 s on 8 vCPUs (AMD EPYC 9755).", "r²SCAN+rVV10 points that relax a cluster (first steps chosen on PET-MAD-S v1.6.0, corrected to them), in the DFT code, 2 runs (144 atoms): 621 to 856 s each on 8 vCPUs (AMD EPYC 9755, Intel Xeon).", "r²SCAN+rVV10 points that relax a cluster, with the search for lower states (first steps chosen on PET-OMat-S v1.0.0, corrected to them), in the DFT code (144 atoms): 1,642 s on 16 vCPUs (AMD EPYC).", "PBEsol points that relax a cluster, with the search for lower states (first steps chosen on PET-OMat-S v1.0.0, corrected to them), in the DFT code (144 atoms): 2,761 s on 16 vCPUs (Intel Xeon).", "rev-vdW-DF2 points that relax a cluster, with the search for lower states (first steps chosen on PET-OMat-S v1.0.0, corrected to them), in the DFT code (144 atoms): 1,036 s on 16 vCPUs (Intel Xeon).", "r²SCAN+rVV10 single points of a cluster lifted off its slab, with the search for lower states, in the DFT code (3 atoms): 585 s on 8 vCPUs (AMD EPYC 9755)."]}